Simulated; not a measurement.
{"formula": "Fr3TcO4", "space_group": "Pmn2_1", "property": "Bader charges", "method": {"name": "r²SCAN+rVV10, with Bader's analysis of the density", "program": "our DFT code", "known_error": "In our tests on over 100 crystals, our DFT code's and VASP's mean charges of an element differed by 0.01 e in the median, and by about 0.3 e at most, in perchlorates, where our DFT code's match a calculation with all the electrons."}, "notes": ["A Bader charge is not an oxidation state: in a salt it's usually smaller, and in an alloy it also counts how the atoms share the space.", "Our own script averages the atoms' charges, and gives any maximum of the density on a bond between two like atoms of a non-metal or metalloid to those atoms.", "The values leave out spin–orbit coupling.", "The remaining notes are on the crystal's structure and ground state.", "Nearly all the compounds of Fr from which the hull is built are copies of like elements' compounds, so a missing competing phase is likelier than usual.", "Without a U, the gap in r²SCAN+rVV10 of a compound with moments on an open d shell can be several times too narrow.", "r²SCAN+rVV10 can choose the wrong magnetic order, or give one to a crystal that really has none."], "caution": "The crystal's structure or ground state is in some doubt; see the notes after the results.", "structure": {"cell": {"a": 8.681, "b": 7.384, "c": 6.851}, "sites": [["Fr", "2a", 0, 0.0938, 0], ["Fr", "4b", 0.2348, 0.3603, 0.4924], ["Tc", "2a", 0, 0.8351, 0.481], ["O", "2a", 0, 0.0816, 0.455], ["O", "2a", 0, 0.735, 0.2347], ["O", "4b", 0.174, 0.7606, 0.6071]], "relaxed_in": "r²SCAN+rVV10", "starting_structure": "a guess, made by putting other elements into another crystal's structure, with its cell estimated from like compounds, by learned potentials and a fit to DFT's volumes"}, "values": {"mean_charges_e": {"Fr": 0.85, "Tc": 2.1, "O": -1.16}, "mean_basin_volumes_Å3": {"Fr": 42.4, "Tc": 13.7, "O": 19.3}}, "ground_state": {"method": "r²SCAN+rVV10", "program": "our DFT code", "energy_above_hull_meV_per_atom": 0, "magnetic_order": "antiferromagnetic"}, "notes_on_the_results": {"notes": ["The remaining notes are on the crystal's structure and ground state.", "The crystal's relaxation moved far from the starting structure.", "Started from a learned potential's guess instead, DFT relaxes the crystal into another form, with space group Imm2 and 25.71 Å³ per atom, which is 31 meV per atom lower, and which the energy above the hull doesn't count.", "The ground state's band edges weren't searched for again with spin–orbit coupling, so its gap with that may be too wide."]}, "run_times": {"this_property": ["Our DFT code, r²SCAN+rVV10 single point with Bader charges (32 atoms, 48 k-points, spin-polarised): 3.2 min on 16 vCPUs (Intel Xeon)."]}}